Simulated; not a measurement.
{"formula": "Y4Ni4Bi3Sb5", "space_group": "P-4m2", "property": "plasma frequency and Fermi velocity", "method": {"name": "r²SCAN", "program": "The DFT code and BoltzTraP2 26.3.1", "known_error": "In our tests on 28 metals, its plasma frequencies missed the measured ones by 13% in the median and were mostly too high, most of all in the magnets Fe and FeSn, at 1.7 and 2.6 times the measured."}, "notes": ["BoltzTraP2 interpolated the bands from 960 irreducible k-points. The sums over the Fermi surface are at 300 K, without spin–orbit coupling. The plasma frequency is Drude's, unscreened. All electrons are taken to have one mean free path λ, which isn't calculated. Correlations that make electrons heavier are left out."], "values": {"plasma_frequency_eV": 3.94, "rms_fermi_velocity_1e5_m_per_s": 5.32, "resistivity_times_mean_free_path_1e-16_ohm_m2": 18.9, "lowest_plasma_frequency_eV": 2.38, "highest_plasma_frequency_eV": 4.52, "resistivity_times_mean_free_path_along_best_axis_1e-16_ohm_m2": 14.8, "resistivity_times_mean_free_path_along_worst_axis_1e-16_ohm_m2": 43.5}, "structure": {"cell": {"a": 4.401, "c": 19.004}, "sites": [["Y", "2g", 0, 0.5, 0.1373], ["Y", "2g", 0, 0.5, 0.6334], ["Ni", "2e", 0, 0, 0.2511], ["Ni", "2f", 0.5, 0.5, 0.2511], ["Bi", "1a", 0, 0, 0], ["Bi", "1b", 0.5, 0.5, 0], ["Bi", "1c", 0.5, 0.5, 0.5], ["Sb", "1d", 0, 0, 0.5], ["Sb", "2g", 0, 0.5, 0.3187], ["Sb", "2g", 0, 0.5, 0.8165]], "relaxed_in": "r²SCAN", "starting_structure": "a guess, made by putting other elements into another crystal's structure, and relaxing or resizing it with learned potentials"}, "ground_state": {"method": "r²SCAN", "program": "dft", "energy_above_hull_meV_per_atom": 67, "magnetic_order": "none"}, "notes_on_the_results": {"notes": ["The plasma frequency is 4.52 eV in the ab plane and 2.38 along c, with a root mean square of 3.94. On their own k-mesh, these sums have 0.48 states per eV and atom at the Fermi level.", "The resistivity times λ is 14.8 × 10⁻¹⁶ Ω m² in the ab plane and 43.5 along c, with a harmonic mean of 18.9."]}, "run_times": {"this_property": ["r²SCAN single point with band energies, 9 runs (16 atoms, 128 k-points): from 17 s (bands at 77 k-points) to 2.3 min (bands at 320 k-points) on 16 vCPUs, summing to 14 min.", "BoltzTraP2, band interpolation and Boltzmann transport, 5 runs (16 atoms): from 4 s (11 bands, 40 irreducible k-points) to 10 s (11 bands, 960 irreducible k-points) on 4 vCPUs (AMD EPYC), summing to 28 s.", "Together these used 3.7 vCPU-hours."]}}